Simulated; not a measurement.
{"subject": "Segregation of P to the Σ9 (114)[1-10] symmetric tilt boundary of W (bcc)", "series": ["Guests at the Σ9 (114)[1-10] symmetric tilt boundary of W (bcc), in which the guest changes", "P at the grain boundaries of W (bcc), in which the boundary changes", "P at the Σ9 (114)[1-10] symmetric tilt boundary of bcc metals, in which the host changes"], "method": "Plane-wave PAW r²SCAN, at a cutoff of 330 eV, with no spin–orbit coupling, zero-point energy or entropy. The periodic cell has 136 sites and one guest for every 0.85 nm² of the boundary, 9.0 Å from its images. Its size is fixed, and its second boundary, whose atoms are held, is 13.0 Å away. The learned potential PET-MAD proposed forms at the boundary from 68 starts. r²SCAN relaxed 7 of those forms, mostly the likeliest to be lowest. The perfect crystal, in a cell of 128 sites, was searched likewise. The starts had the guest both on sites and in holes, and an atom that it replaces goes to the perfect crystal. A guest beside a vacancy wasn't tried, and a large one may lie lower there. Relaxations ran to 0.015 eV/Å, looser than the program's default, on 4 k-points with a Gaussian smearing of 0.25 eV. Each energy is a single point on 24 k-points, at a smearing of 0.15 eV, with a search for lower electronic states, extrapolated to no smearing. In those the program solves a few k-points and interpolates to the rest, which isn't its default, and the search's trials take a coarser mesh. The other cells' meshes are about as dense. The other methods are such single points on r²SCAN's lowest structures, scaled to their own volume of W: PBEsol (330 eV, lengths × 0.9952) and RPBE (330 eV, lengths × 1.0091). Neighbours are an element's atoms up to 1.25 times as far as its nearest. A segregation energy is a form's energy less that of the guest's lowest form in the perfect crystal, so a negative one means that the boundary binds it. Whether the guest would dissolve or precipitate isn't tested.", "known_errors": "In our tests on 14 cases in metals, twice the area moved the lowest segregation energy by 0.04 eV on average (6% of the mean size, and at most 0.20 eV), and the change in the work of separation by 0.05 eV on average (5% of the mean size, and at most 0.39 eV). Harder searches on other potentials found a form over 0.05 eV lower, in the bulk or at the boundary, in none of 40 random cases, and on the faces in 1 of 40.", "lab_check": "This sort missed its lab check, of segregation energies in metals. Differences between guests' enthalpies in one metal were off by 0.43 eV, or 139% of their measured size. The median of three of our higher-energy boundaries stood for a polycrystal. Ours is the lowest site's energy at 0 K, while a measurement is made hot, and averages over many sites.", "clean_boundary": {"method": "r²SCAN", "crystal": "bcc", "sigma": 9, "disorientation_deg": 38.94, "energy_J_m2": 2.654, "excess_volume_A": 0.35, "work_of_separation_J_m2": 5.47, "roomiest_hole_radius_A": 2.22, "roomiest_hole_radius_in_the_bulk_A": 1.77, "repeat_in_coincidence_cells": 1, "found_by": "A search of 4,197 trials on interatomic potentials, ranked by the learned PET-MAD, varied the grains' slide, the boundary's number of atoms and its repeat, at the crystal's composition. r²SCAN relaxed the lowest candidates, and this is the lowest of those that ended soundly, or the simplest that ties with it."}, "in_the_perfect_crystal": [{"form": "in place of W", "r²SCAN": {"site_without_the_guest": {"neighbours": "14 W at a mean 2.92 Å", "Voronoi_volume_A3": 15.9}, "guest_to_neighbours_A": {"W": [2.73, 2.73, 2.73, 2.73, 2.74, 2.74, 2.74, 2.74, 3.17, 3.17, 3.17, 3.17, 3.17, 3.17]}, "guest_Voronoi_volume_A3": 15.8, "largest_move_of_the_host_A": 0.01, "guest_Bader_charge_e": -0.93}}], "at_the_boundary": [{"form": "interstitial, on the plane", "such_places_per_nm2": 9.39, "r²SCAN": {"nearest_site_of_the_clean_cell_A": 1.64, "guest_to_neighbours_A": {"W": [2.4, 2.41, 2.42, 2.47, 2.47, 2.51, 2.65]}, "guest_Voronoi_volume_A3": 14.1, "largest_move_of_the_host_A": 0.85, "guest_Bader_charge_e": -1.15, "segregation_energy_eV": -3.01}}, {"form": "in place of W, on the plane (the tightest site)", "such_places_per_nm2": 4.69, "r²SCAN": {"site_without_the_guest": {"neighbours": "11 W at a mean 2.80 Å", "Voronoi_volume_A3": 15.6}, "guest_to_neighbours_A": {"W": [2.49, 2.55, 2.55, 2.63, 2.63, 2.64, 2.64, 2.93, 2.94]}, "guest_Voronoi_volume_A3": 14.5, "largest_move_of_the_host_A": 0.19, "guest_Bader_charge_e": -1.21, "segregation_energy_eV": -2.57}}, {"form": "interstitial, 1.2 Å from the plane", "such_places_per_nm2": 4.69, "r²SCAN": {"nearest_site_of_the_clean_cell_A": 1.18, "guest_to_neighbours_A": {"W": [2.41, 2.41, 2.45, 2.6, 2.6, 2.63, 2.63, 2.89]}, "guest_Voronoi_volume_A3": 14.3, "largest_move_of_the_host_A": 1.39, "guest_Bader_charge_e": -1.14, "segregation_energy_eV": -1.87}}, {"form": "interstitial, 1.3 Å from the plane", "such_places_per_nm2": 4.69, "r²SCAN": {"nearest_site_of_the_clean_cell_A": 1.67, "guest_to_neighbours_A": {"W": [2.24, 2.3, 2.47, 2.48, 2.53, 2.68]}, "guest_Voronoi_volume_A3": 13.8, "largest_move_of_the_host_A": 0.58, "guest_Bader_charge_e": -1.09, "segregation_energy_eV": -1.77}}, {"form": "interstitial, 1.4 Å from the plane", "such_places_per_nm2": 4.69, "r²SCAN": {"nearest_site_of_the_clean_cell_A": 1.09, "guest_to_neighbours_A": {"W": [2.24, 2.3, 2.4, 2.58, 2.59, 2.7, 2.71]}, "guest_Voronoi_volume_A3": 13.8, "largest_move_of_the_host_A": 1.15, "guest_Bader_charge_e": -1.1, "segregation_energy_eV": -1.74}}, {"form": "in place of W, 1.3 Å from the plane", "such_places_per_nm2": 4.69, "r²SCAN": {"site_without_the_guest": {"neighbours": "11 W at a mean 2.87 Å", "Voronoi_volume_A3": 16.9}, "guest_to_neighbours_A": {"W": [2.53, 2.63, 2.63, 2.63, 2.64, 2.66, 2.74, 3.03, 3.05, 3.1, 3.11]}, "guest_Voronoi_volume_A3": 15.8, "largest_move_of_the_host_A": 0.15, "guest_Bader_charge_e": -1.07, "segregation_energy_eV": -1.57}}, {"form": "in place of W, on the plane (the roomiest site)", "such_places_per_nm2": 4.69, "r²SCAN": {"site_without_the_guest": {"neighbours": "12 W at a mean 3.07 Å", "Voronoi_volume_A3": 19.9}, "guest_off_that_site_A": 1.29, "guest_to_neighbours_A": {"W": [2.48, 2.51, 2.53, 2.54, 2.54, 2.55]}, "guest_Voronoi_volume_A3": 18.4, "largest_move_of_the_host_A": 0.21, "guest_Bader_charge_e": -0.92, "segregation_energy_eV": -1.32}}], "lowest_form": {"segregation_energy_eV": {"r²SCAN": -3.01, "PBEsol": -2.65, "RPBE": -2.75}, "agreement": "The methods agree on the sign. In r²SCAN, PBEsol and RPBE the boundary binds the guest. They span 0.36 eV, or 12% of the largest."}, "cohesion": {"method": "The cell is parted at the weakest cut that was found for the clean boundary (others may be as weak) by 13 Å of vacuum, with a dipole correction, and relaxed. The change in the work of separation is the guest's energy on the faces less that in its lowest form at the boundary (Rice and Wang's measure), so a positive one strengthens it and a negative one embrittles it. This is ideal brittle parting, with no plasticity, and it matters only as far as the guest gathers there. r²SCAN relaxed 3 of the potential's forms on the faces.", "lab_check": "This sort passed its lab check, of the sign of a guest's effect on cohesion in metals. Most of those measurements are loose, and the size of the change is unchecked.", "with_the_guest_in_its_lowest_form_on_or_just_under_either_face": {"form": "added, 1.1 Å beyond the outermost plane of a face", "r²SCAN": {"guest_to_neighbours_A": {"W": [2.45, 2.45, 2.52, 2.57]}, "largest_move_of_the_host_A": 0.08, "guest_Bader_charge_e": -0.99, "change_in_work_function_eV": 0.22, "segregation_energy_eV": -4.49}, "change_in_work_of_separation_eV_per_guest": {"r²SCAN": -1.48, "PBEsol": -1.23, "RPBE": -1.38}, "at_this_coverage": {"r²SCAN": {"J_m2": -0.28, "percent_of_the_clean_work": -5.1}}, "agreement": "The methods agree on the sign. In r²SCAN, PBEsol and RPBE it lowers the work of separation of the boundary. They span 0.25 eV, or 17% of the largest."}, "with_the_guest_left_where_that_cut_finds_it": {"form": "added, 0.5 Å beyond the outermost plane of a face", "r²SCAN": {"guest_to_neighbours_A": {"W": [2.52, 2.53, 2.53, 2.53, 2.72]}, "largest_move_of_the_host_A": 0.11, "guest_Bader_charge_e": -1.01, "change_in_work_function_eV": -0.07, "segregation_energy_eV": -4.37}, "change_in_work_of_separation_eV_per_guest": {"r²SCAN": -1.36, "PBEsol": -1.18, "RPBE": -1.17}, "at_this_coverage": {"r²SCAN": {"J_m2": -0.26, "percent_of_the_clean_work": -4.7}}, "agreement": "The methods agree on the sign. In r²SCAN, PBEsol and RPBE it lowers the work of this parting, which isn't the easiest. They span 0.19 eV, or 14% of the largest."}}, "structure": {"about": "The lowest form at the boundary, relaxed in r²SCAN, in Å, from the guest outwards. The boundary is normal to z.", "cell": [[8.963, 0.0, 0.0], [0.0, 9.507, 0.0], [0.0, 0.0, 26.092]], "atoms": "P 0.00 0.00 0.00; W -2.36 0.41 0.00; W 0.75 -1.79 -1.44; W 0.76 -1.79 1.45; W 0.72 0.88 2.19; W 0.70 0.91 -2.18; W 0.63 2.43 0.01; W -1.51 -2.18 0.00; W 3.08 0.36 0.32; W -1.58 -1.15 -2.80; W -1.55 -1.18 2.83; W -1.58 3.05 1.42; W 2.96 -2.30 -0.01; W -1.59 3.12 -1.38; W -1.58 1.49 -3.53; W -1.56 1.43 3.58; W 2.94 -1.15 -2.81; W 2.95 -1.20 2.84; W -3.80 -1.69 -1.39; W -3.78 -1.73 1.42; W 2.88 3.04 1.40; W 0.67 -0.63 -4.33; W 2.85 3.09 -1.38; W 0.69 -4.38 0.26; W 0.69 -0.68 4.35; W -3.85 0.91 2.14; W -3.88 0.95 -2.13; W 0.67 3.56 2.83; W 0.65 3.62 -2.78; W -1.56 -3.82 -2.06; W -1.54 -3.87 2.05; W -3.84 2.61 0.00; W 2.89 1.49 -3.57; W 2.92 1.44 3.59; W 0.67 -3.30 -3.58; W 0.69 -3.35 3.59; W 2.92 -3.86 -2.10; W 2.93 -3.89 2.10; W 0.68 1.97 5.08; W 0.66 2.03 -5.06; W -3.77 -4.27 0.34; W -3.81 -0.61 -4.31; W -3.80 -0.67 4.35; W -3.81 3.57 2.83; W -1.57 -2.73 -5.04; W -3.83 3.63 -2.78; W -1.56 -2.79 5.05; W -1.57 -0.09 -5.79; W -1.56 -0.15 5.81; W -3.81 -3.28 -3.55; W -1.56 4.09 4.33; W -1.58 4.15 -4.31; W -3.79 -3.33 3.58; W 2.92 -2.74 -5.06; W 2.91 -0.10 -5.79; W 2.93 -2.80 5.07; W 2.92 -0.16 5.81; W 2.92 4.08 4.33; W -3.80 1.97 5.08; W 2.90 4.14 -4.31; W -3.82 2.03 -5.06; W 0.67 -2.21 -6.54; W 0.68 -2.27 6.56; W -1.58 2.55 -6.53; W -1.56 2.49 6.56; W 0.67 0.44 -7.28; W 0.68 0.38 7.31; W 0.68 4.60 5.81; W 0.66 4.65 -5.79; W 2.91 2.55 -6.53; W 2.92 2.49 6.56; W -3.81 -2.20 -6.53; W -3.80 -2.27 6.56; W -3.81 0.44 -7.28; W -3.80 0.38 7.31; W -3.80 4.60 5.81; W -3.81 4.66 -5.78; W -1.57 -1.68 -8.03; W -1.56 -1.75 8.04; W -1.57 -4.32 -7.28; W 0.68 3.01 8.05; W 0.67 3.08 -8.03; W -1.56 -4.38 7.31; W 2.91 -1.68 -8.03; W 2.92 -1.75 8.04; W -1.57 0.95 -8.75; W 2.91 -4.32 -7.28; W -1.56 0.88 8.78; W 2.92 -4.38 7.31; W 2.91 0.95 -8.75; W 2.92 0.88 8.78; W -3.80 3.01 8.05; W -3.81 3.08 -8.03; W 0.67 -3.80 -8.75; W 0.67 -1.14 -9.51; W 0.68 -3.87 8.78; W 0.68 -1.21 9.54; W -3.81 -3.80 -8.75; W -1.57 3.62 -9.51; W -1.56 3.54 9.54; W -3.81 -1.14 -9.51; W -3.80 -3.87 8.78; W -3.80 -1.21 9.54; W 0.67 1.48 -10.25; W 0.68 1.41 10.31; W 2.91 3.62 -9.52; W 2.92 3.54 9.55; W -1.57 -3.27 -10.25; W -1.56 -3.34 10.30; W -3.81 1.48 -10.25; W -3.80 1.41 10.30; W -1.56 -0.64 10.97; W -1.57 -0.57 -10.99; W 2.91 -3.27 -10.25; W 2.92 -3.35 10.30; W 2.92 -0.64 10.97; W 2.91 -0.57 -11.00; W 0.68 4.12 10.98; W 0.67 4.18 -11.00; W -1.57 2.03 -11.66; W -1.57 1.94 11.68; W 0.68 -2.73 -11.66; W 0.68 -2.81 11.68; W 2.92 2.03 -11.66; W 2.92 1.94 11.68; W -3.80 4.12 10.98; W -3.81 4.18 -11.00; W -3.81 -2.73 -11.66; W -3.81 -2.81 11.68; W 0.68 -0.11 -12.75; W 0.68 2.56 13.04; W -3.81 -0.11 -12.75; W -1.57 -2.19 13.04; W 2.92 -2.19 13.04; W -1.57 4.65 -12.75; W -3.81 2.56 13.04; W 2.92 4.65 -12.75"}, "run_times": ["relaxations with the learned potential PET-MAD, which propose the guest's sites, 3 runs (128 to 136 atoms): 69 to 184 s each on 16 vCPUs (AMD EPYC, Intel Xeon).", "r²SCAN relaxation, 21 runs (128 to 137 atoms): 101 to 528 s each on 8 vCPUs (AMD EPYC).", "r²SCAN single point, with a search for lower electronic states, in the DFT code, 9 runs (128 to 137 atoms): 31 to 72 s each on one H200.", "PBEsol stresses of the perfect crystal, for its lattice, in the DFT code (1 atoms): 4 s on 16 vCPUs (AMD EPYC).", "PBEsol single point, with a search for lower electronic states, in the DFT code, 4 runs (128 to 136 atoms): 14 to 39 s each on one H200.", "RPBE stresses of the perfect crystal, for its lattice, in the DFT code (1 atoms): 5 s on 16 vCPUs (AMD EPYC).", "RPBE single point, with a search for lower electronic states, in the DFT code, 4 runs (128 to 137 atoms): 12 to 27 s each on one H200.", "r²SCAN single point, with a search for lower electronic states, in the DFT code, 2 runs (136 to 137 atoms): 34 to 41 s each on one H100.", "PBEsol single point, with a search for lower electronic states, in the DFT code (137 atoms): 21 s on one H100.", "RPBE single point, with a search for lower electronic states, in the DFT code (136 atoms): 20 s on one H100.", "r²SCAN single point, with a search for lower electronic states, in the DFT code, 3 runs (136 to 137 atoms): 973 to 1,266 s each on 16 vCPUs (AMD EPYC).", "PBEsol single point, with a search for lower electronic states, in the DFT code, 2 runs (137 atoms): 495 to 502 s each on 16 vCPUs (AMD EPYC).", "RPBE single point, with a search for lower electronic states, in the DFT code, 2 runs (137 atoms): 439 to 442 s each on 16 vCPUs (AMD EPYC)."]}